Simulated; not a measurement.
{"material": "P6₃/mmc BN(0001) on P-4m2 InGaAs₂(100) [zincblende (110)]", "family": "junctions of semiconductors and insulators", "design": {"substrate": "InGaAs2", "film": "BN", "fit": 1}, "method": "One abrupt interface between two stoichiometric slabs in vacuum, at 0 K, with the film strained to the substrate. Indices are on the axes of each space group's standard setting. Each crystal was relaxed beforehand in r²SCAN+rVV10 in VASP. The learned potential PET-MAD ranked its faces and endings, and with D3 chose the arrangement, and but for magnetic metals and some other magnets set the film's thinning and inner displacements and each slab's far face, which DFT holds as they are. r²SCAN+rVV10 in our DFT code (PAW, 480 eV, dipole correction) relaxed up to 6 Å on each side of the interface, and the same atoms of each slab alone, for up to three pairs of endings. The values are those of the pair with the highest work of separation less the cost of its two cuts, which is the potential's less what the bare slabs gain in DFT. Band edges are those of the unstrained bulk crystals in HSE06, plus any spin–orbit shift from r²SCAN in VASP, lined up by the atoms' potentials in each slab's middle, and followed to the interface along any field there.", "check_against_measurements": {"summary": "The valence offsets were compared with published measurements on 103 pairs, whatever face was measured, and the conduction offsets on 40, many of them derived from measured gaps. They were 0.91 and 0.93 eV off (root mean square). Half of the valence offsets were within 0.38 eV, but 19 missed by over 1 eV, and the worst by 3.9 eV. Sorted afterwards, those with a face that is said to be made neutral by a partly filled plane, or with a warning of a field, did no better than predicting no change, and those with a gap of over 6 eV were about 1.2 eV off. The work and the dipole are unchecked. About a fifth of the library was added after this comparison: most of its magnets, ordered alloys and semimetals, every crystal of over 24 atoms, and those with Pr, Nd or a noble gas.", "properties": {"valence offset": {"bar": "missed, with a mean error in a change of 0.92 eV, against a bar of 0.35 and 1.76 for predicting no change", "least_change_taken_as_resolved": "0.95 eV"}, "conduction offset": {"bar": "missed, with a mean error in a change of 0.70 eV, against a bar of 0.35 and 1.42 for predicting no change", "least_change_taken_as_resolved": "0.95 eV"}}}, "warnings": ["Under this face, InGaAs₂'s ordered cell has planes with unlike shares of In and Ga, where a random alloy's are alike. So its bare levels and the values belong to this ordering and ending, and needn't be the alloy's.", "InGaAs₂ is a small ordered cell, which stands for a crystal whose mixed atoms are usually disordered. Its gap and band edges may differ from a random one's by a few tenths of an eV.", "Nothing tests how far the two crystals would react in time, or whether this interface could be grown. Other faces, endings or oxygen contents can give very different values."], "substrate": {"formula": "InGaAs2", "space_group": "P-4m2", "lattice_lengths_A": [4.129, 4.129, 5.929], "face": "(100)", "cells_in_the_ending": 1, "outer_planes_before_relaxing": "InAs, GaAs at 2.1 Å", "on_the_relaxed_bare_face": "each element's outermost atom lies at a depth of 0.0 Å for As, 0.6 Å for In and 2.2 Å for Ga", "hse06_gap_eV": 0.56, "r2scan_rvv10_gap_without_spin_orbit_coupling_eV": 0.33, "spin_orbit_coupling_included": true, "bare_ionisation_energy_eV": 4.96, "bare_electron_affinity_eV": 4.4}, "film": {"formula": "BN", "space_group": "P6_3/mmc", "lattice_lengths_A": [2.502, 2.502, 6.471], "face": "(0001)", "cells_in_the_ending": 1, "outer_planes_before_relaxing": "BN, BN at 3.2 Å", "on_the_relaxed_bare_face": "each element's outermost atom lies at a depth of 0.0 Å for B and 0.0 Å for N", "note": "The lattice lengths are the unstrained crystal's, and the bare levels the strained film's.", "hse06_gap_eV": 5.52, "r2scan_rvv10_gap_without_spin_orbit_coupling_eV": 4.72, "spin_orbit_coupling_included": false, "bare_ionisation_energy_eV": 6.37, "bare_electron_affinity_eV": 0.86}, "fit": "14 cells of BN(0001) on 3 of InGaAs₂(100), with [1-100] along [010], in 73.4 Å² and 240 atoms; the film is strained by +1.6% and −4.7% in the plane and −0.4% along its normal", "values": {"valence_offset_eV": -1.73, "conduction_offset_eV": 3.23, "work_of_separation_J_per_m2": 0.27, "shortest_distance_across_A": 3.38, "interface_dipole_eV": -0.31, "alignment": "straddling (type I), with the lower conduction edge in InGaAs₂ and the higher valence edge in InGaAs₂"}, "standard_errors": {"work_of_separation_J_per_m2": 0.02, "valence_offset_eV": 0.16, "conduction_offset_eV": 0.16, "interface_dipole_eV": 0.04, "shortest_distance_across_A": 0.01}, "definitions": {"valence_offset_eV": "The film's valence edge less the substrate's.", "conduction_offset_eV": "The film's conduction edge less the substrate's.", "work_of_separation_J_per_m2": "The energy to part the interface into two relaxed slabs, with the film still strained.", "shortest_distance_across_A": "The shortest distance between an atom of the substrate and one of the film.", "interface_dipole_eV": "How far joining raises the film's levels against the substrate's, from where a common vacuum level puts them.", "standard_errors": "Rough allowances for tied endings, a field in a slab, charge in r²SCAN's bands or a semimetal's gap on the k-mesh. They aren't statistical, and leave out the method's own error."}, "search": ["the learned potential PET-MAD, with D3's dispersion, relaxed 32 placings of 2 pairs of endings, and has a work of separation of 0.23 J/m² for this one", "InGaAs₂ ends, before relaxing and in one cell of its face, in InAs, GaAs at 2.1 Å", "BN ends, before relaxing and in one cell of its face, in BN, BN at 3.2 Å", "InGaAs₂'s indices are on its ordered cell's axes, and its (100) is the (110) face of its parent zincblende"], "other_endings": ["in the same DFT with InGaAs₂ ending in GaAs, InAs at 2.1 Å, which ranks 0.03 J/m² behind: valence offset −1.42 eV, conduction offset +3.54 eV, dipole −0.22 eV and work of separation 0.23 J/m², with a bare ionisation energy of 5.18 eV for InGaAs₂ and B–As nearest across (its joined cell's furthest atom, of Ga, moved 0.62 Å)", "another pair of endings ties with the first, in this ranking or in the potential's alone, so its values could have come first"], "bonding": "shortest distance across 3.38 Å (N–As, the film's atom first); contacts within 1.17 times their covalent radii and 0.7 Å of both atoms' shortest: none", "structure": {"cell_A": [[4.129, 0.0, 0.0], [0.0, 17.787, 0.0], [0.0, 0.0, 56.0]], "symbols": "Ga As In As Ga As In As Ga As In As Ga As In As Ga As In As Ga As In As Ga As In As Ga As In As Ga As In As Ga As In As Ga As In As Ga As In As Ga As In As Ga As In As Ga As In As Ga As In As Ga As In As Ga As In As B N B N B N B N B N B N B N B N B N B N B N B N B N B N B N B N B N B N B N B N B N B N B N B N B N B N B N B N B N B N B N B N B N B N B N B N B N B N B N B N B N B N B N B N B N B N B N B N B N B N B N B N B N B N B N B N B N B N B N B N B N B N B N B N B N B N B N B N B N B N B N B N B N B N B N B N B N B N B N B N B N B N B N B N", "substrate_atoms": 72, "positions_from_the_learned_potential_A": [[2.06, 2.57, 7.28], [4.12, 1.47, 6.51], [0.0, 0.03, 8.74], [2.06, 4.35, 8.94], [2.07, 2.94, 10.98], [0.0, 1.56, 10.91], [0.0, 0.0, 13.02], [2.06, 4.33, 13.02], [2.06, 2.96, 15.08], [0.0, 1.6, 15.08], [0.0, 0.0, 17.14], [2.06, 4.33, 17.14], [2.06, 2.96, 19.21], [0.0, 1.6, 19.21], [0.0, 0.0, 21.27], [2.06, 4.33, 21.27], [2.06, 2.96, 23.34], [0.0, 1.6, 23.34], [0.0, 17.79, 25.38], [2.06, 4.31, 25.41], [2.07, 3.0, 27.52], [0.0, 1.62, 27.48], [4.12, 17.39, 29.09], [2.08, 4.12, 29.72], [2.06, 8.5, 7.28], [4.12, 7.4, 6.51], [0.0, 5.96, 8.74], [2.06, 10.27, 8.94], [2.07, 8.87, 10.98], [0.0, 7.49, 10.91], [0.0, 5.93, 13.02], [2.06, 10.26, 13.02], [2.06, 8.89, 15.08], [0.0, 7.53, 15.08], [0.0, 5.93, 17.14], [2.06, 10.26, 17.14], [2.06, 8.89, 19.21], [0.0, 7.53, 19.21], [0.0, 5.93, 21.27], [2.06, 10.26, 21.27], [2.06, 8.89, 23.34], [0.0, 7.53, 23.34], [0.0, 5.93, 25.39], [2.07, 10.24, 25.41], [2.07, 8.93, 27.53], [0.0, 7.54, 27.49], [0.01, 5.52, 29.1], [2.07, 10.08, 29.71], [2.06, 14.43, 7.28], [4.12, 13.33, 6.51], [0.0, 11.89, 8.74], [2.06, 16.2, 8.94], [2.07, 14.8, 10.98], [0.0, 13.42, 10.91], [0.0, 11.86, 13.02], [2.06, 16.19, 13.02], [2.06, 14.82, 15.08], [0.0, 13.46, 15.08], [0.0, 11.86, 17.14], [2.06, 16.19, 17.14], [2.06, 14.82, 19.21], [0.0, 13.46, 19.21], [0.0, 11.86, 21.27], [2.06, 16.19, 21.27], [2.06, 14.82, 23.34], [0.0, 13.46, 23.34], [0.0, 11.85, 25.38], [2.07, 16.18, 25.4], [2.06, 14.86, 27.51], [0.0, 13.48, 27.47], [0.0, 11.48, 29.09], [2.05, 15.99, 29.7], [3.94, 12.94, 49.49], [3.28, 14.21, 49.49], [3.19, 14.21, 46.17], [3.86, 12.94, 46.17], [3.9, 12.95, 42.87], [3.24, 14.22, 42.87], [3.24, 14.22, 39.64], [3.9, 12.95, 39.64], [3.94, 12.94, 36.33], [3.27, 14.21, 36.33], [3.21, 14.19, 33.0], [3.87, 12.92, 32.98], [3.94, 15.48, 49.49], [3.28, 16.75, 49.49], [3.19, 16.75, 46.17], [3.86, 15.48, 46.17], [3.9, 15.49, 42.87], [3.24, 16.76, 42.87], [3.24, 16.76, 39.64], [3.9, 15.49, 39.64], [3.94, 15.48, 36.33], [3.27, 16.75, 36.33], [3.21, 16.73, 33.01], [3.88, 15.46, 33.0], [1.88, 14.21, 49.49], [1.21, 15.48, 49.49], [1.13, 15.48, 46.17], [1.8, 14.21, 46.17], [1.84, 14.22, 42.87], [1.17, 15.49, 42.87], [1.17, 15.49, 39.64], [1.84, 14.22, 39.64], [1.87, 14.21, 36.33], [1.2, 15.48, 36.33], [1.15, 15.46, 33.03], [1.81, 14.19, 33.04], [3.94, 0.23, 49.49], [3.28, 1.5, 49.49], [3.19, 1.5, 46.17], [3.86, 0.23, 46.17], [3.9, 0.24, 42.87], [3.24, 1.51, 42.87], [3.24, 1.51, 39.64], [3.9, 0.24, 39.64], [3.93, 0.24, 36.33], [3.27, 1.51, 36.34], [3.21, 1.49, 33.0], [3.88, 0.21, 32.96], [1.88, 16.75, 49.49], [1.21, 0.23, 49.49], [1.13, 0.23, 46.17], [1.8, 16.75, 46.17], [1.84, 16.76, 42.87], [1.17, 0.24, 42.87], [1.17, 0.24, 39.64], [1.84, 16.76, 39.64], [1.87, 16.75, 36.33], [1.2, 0.24, 36.33], [1.15, 0.21, 33.02], [1.81, 16.73, 33.06], [3.94, 2.77, 49.49], [3.28, 4.04, 49.49], [3.19, 4.04, 46.17], [3.86, 2.77, 46.17], [3.9, 2.78, 42.87], [3.24, 4.06, 42.87], [3.24, 4.05, 39.64], [3.9, 2.78, 39.64], [3.94, 2.78, 36.34], [3.27, 4.05, 36.35], [3.21, 4.02, 33.06], [3.88, 2.76, 33.03], [1.88, 1.5, 49.49], [1.21, 2.77, 49.49], [1.13, 2.77, 46.17], [1.8, 1.5, 46.17], [1.84, 1.51, 42.87], [1.17, 2.78, 42.87], [1.17, 2.78, 39.64], [1.84, 1.51, 39.64], [1.87, 1.51, 36.34], [1.21, 2.78, 36.34], [1.14, 2.76, 33.05], [1.81, 1.49, 33.03], [3.94, 5.31, 49.49], [3.28, 6.58, 49.49], [3.19, 6.58, 46.17], [3.86, 5.31, 46.17], [3.9, 5.33, 42.87], [3.24, 6.6, 42.87], [3.24, 6.59, 39.64], [3.9, 5.32, 39.64], [3.94, 5.32, 36.35], [3.27, 6.59, 36.35], [3.21, 6.56, 33.04], [3.87, 5.29, 33.03], [1.88, 4.04, 49.49], [1.21, 5.31, 49.49], [1.13, 5.31, 46.17], [1.8, 4.04, 46.17], [1.84, 4.06, 42.87], [1.17, 5.33, 42.87], [1.17, 5.32, 39.64], [1.84, 4.05, 39.64], [1.87, 4.05, 36.34], [1.2, 5.32, 36.35], [1.14, 5.29, 33.08], [1.81, 4.02, 33.12], [3.94, 7.86, 49.49], [3.28, 9.13, 49.49], [3.19, 9.12, 46.17], [3.86, 7.85, 46.17], [3.9, 7.87, 42.87], [3.24, 9.14, 42.87], [3.24, 9.14, 39.64], [3.9, 7.86, 39.64], [3.93, 7.86, 36.35], [3.27, 9.13, 36.35], [3.21, 9.11, 33.06], [3.87, 7.84, 33.02], [1.88, 6.58, 49.49], [1.21, 7.86, 49.49], [1.13, 7.85, 46.17], [1.8, 6.58, 46.17], [1.84, 6.6, 42.87], [1.17, 7.87, 42.87], [1.17, 7.86, 39.64], [1.84, 6.59, 39.64], [1.87, 6.59, 36.35], [1.21, 7.86, 36.35], [1.14, 7.84, 33.06], [1.81, 6.56, 33.06], [3.94, 10.4, 49.49], [3.28, 11.67, 49.49], [3.19, 11.67, 46.17], [3.86, 10.39, 46.17], [3.9, 10.41, 42.87], [3.24, 11.68, 42.87], [3.24, 11.68, 39.64], [3.9, 10.41, 39.64], [3.93, 10.4, 36.34], [3.27, 11.67, 36.34], [3.21, 11.64, 33.03], [3.87, 10.38, 33.04], [1.88, 9.13, 49.49], [1.21, 10.4, 49.49], [1.13, 10.39, 46.17], [1.8, 9.12, 46.17], [1.84, 9.14, 42.87], [1.17, 10.41, 42.87], [1.17, 10.41, 39.64], [1.84, 9.14, 39.64], [1.87, 9.13, 36.34], [1.2, 10.4, 36.34], [1.14, 10.38, 33.07], [1.81, 9.11, 33.11], [1.88, 11.67, 49.49], [1.21, 12.94, 49.49], [1.13, 12.94, 46.17], [1.8, 11.67, 46.17], [1.84, 11.68, 42.87], [1.17, 12.95, 42.87], [1.17, 12.95, 39.64], [1.84, 11.68, 39.64], [1.87, 11.67, 36.34], [1.21, 12.94, 36.33], [1.15, 12.92, 33.02], [1.81, 11.65, 33.06]], "relaxed_positions_A": [[2.06, 2.57, 7.28], [4.12, 1.47, 6.51], [0.0, 0.03, 8.74], [2.06, 4.35, 8.94], [2.07, 2.94, 10.98], [0.0, 1.56, 10.91], [0.0, 0.0, 13.02], [2.06, 4.33, 13.02], [2.06, 2.96, 15.08], [0.0, 1.6, 15.08], [0.0, 0.0, 17.14], [2.06, 4.33, 17.14], [2.06, 2.96, 19.21], [0.0, 1.6, 19.21], [0.0, 0.0, 21.27], [2.06, 4.33, 21.27], [2.06, 2.96, 23.34], [0.0, 1.6, 23.34], [-0.01, 17.79, 25.41], [2.06, 4.32, 25.4], [2.05, 2.99, 27.5], [-0.01, 1.6, 27.5], [4.11, 17.4, 29.16], [2.05, 4.09, 29.7], [2.06, 8.5, 7.28], [4.12, 7.4, 6.51], [0.0, 5.96, 8.74], [2.06, 10.27, 8.94], [2.07, 8.87, 10.98], [0.0, 7.49, 10.91], [0.0, 5.93, 13.02], [2.06, 10.26, 13.02], [2.06, 8.89, 15.08], [0.0, 7.53, 15.08], [0.0, 5.93, 17.14], [2.06, 10.26, 17.14], [2.06, 8.89, 19.21], [0.0, 7.53, 19.21], [0.0, 5.93, 21.27], [2.06, 10.26, 21.27], [2.06, 8.89, 23.34], [0.0, 7.53, 23.34], [-0.01, 5.94, 25.41], [2.06, 10.24, 25.41], [2.05, 8.93, 27.52], [-0.01, 7.54, 27.51], [-0.02, 5.53, 29.14], [2.05, 10.05, 29.7], [2.06, 14.43, 7.28], [4.12, 13.33, 6.51], [0.0, 11.89, 8.74], [2.06, 16.2, 8.94], [2.07, 14.8, 10.98], [0.0, 13.42, 10.91], [0.0, 11.86, 13.02], [2.06, 16.19, 13.02], [2.06, 14.82, 15.08], [0.0, 13.46, 15.08], [0.0, 11.86, 17.14], [2.06, 16.19, 17.14], [2.06, 14.82, 19.21], [0.0, 13.46, 19.21], [0.0, 11.86, 21.27], [2.06, 16.19, 21.27], [2.06, 14.82, 23.34], [0.0, 13.46, 23.34], [-0.0, 11.86, 25.41], [2.06, 16.17, 25.4], [2.05, 14.86, 27.52], [-0.01, 13.48, 27.5], [-0.01, 11.48, 29.14], [2.04, 15.96, 29.71], [3.85, 12.93, 49.41], [3.18, 14.2, 49.41], [3.1, 14.2, 46.09], [3.76, 12.93, 46.09], [3.81, 12.94, 42.79], [3.14, 14.21, 42.79], [3.14, 14.21, 39.56], [3.81, 12.94, 39.56], [3.98, 12.92, 36.3], [3.31, 14.19, 36.29], [3.2, 14.2, 32.97], [3.86, 12.93, 32.95], [3.85, 15.47, 49.41], [3.18, 16.74, 49.41], [3.1, 16.74, 46.09], [3.76, 15.47, 46.09], [3.81, 15.48, 42.79], [3.14, 16.75, 42.79], [3.14, 16.75, 39.56], [3.81, 15.48, 39.56], [3.98, 15.46, 36.29], [3.31, 16.73, 36.29], [3.2, 16.74, 32.98], [3.87, 15.47, 32.98], [1.78, 14.2, 49.41], [1.12, 15.47, 49.41], [1.04, 15.47, 46.09], [1.7, 14.2, 46.09], [1.74, 14.21, 42.79], [1.08, 15.48, 42.79], [1.08, 15.48, 39.56], [1.74, 14.21, 39.56], [1.91, 14.19, 36.29], [1.25, 15.46, 36.29], [1.14, 15.47, 33.0], [1.8, 14.2, 33.01], [3.85, 0.22, 49.41], [3.18, 1.49, 49.41], [3.1, 1.49, 46.09], [3.76, 0.22, 46.09], [3.81, 0.23, 42.79], [3.14, 1.5, 42.79], [3.14, 1.5, 39.56], [3.81, 0.23, 39.56], [3.98, 0.22, 36.29], [3.31, 1.49, 36.29], [3.2, 1.5, 32.96], [3.86, 0.22, 32.93], [1.78, 16.74, 49.41], [1.12, 0.22, 49.41], [1.04, 0.22, 46.09], [1.7, 16.74, 46.09], [1.74, 16.75, 42.79], [1.08, 0.23, 42.79], [1.08, 0.23, 39.56], [1.74, 16.75, 39.56], [1.91, 16.73, 36.29], [1.25, 0.22, 36.29], [1.14, 0.23, 32.98], [1.8, 16.74, 33.03], [3.85, 2.76, 49.41], [3.18, 4.03, 49.41], [3.1, 4.03, 46.09], [3.76, 2.76, 46.09], [3.81, 2.77, 42.79], [3.14, 4.05, 42.79], [3.14, 4.04, 39.56], [3.81, 2.77, 39.56], [3.98, 2.76, 36.3], [3.31, 4.03, 36.3], [3.2, 4.04, 33.01], [3.86, 2.77, 32.98], [1.78, 1.49, 49.41], [1.12, 2.76, 49.41], [1.04, 2.76, 46.09], [1.7, 1.49, 46.09], [1.74, 1.5, 42.79], [1.08, 2.77, 42.79], [1.08, 2.77, 39.56], [1.74, 1.5, 39.56], [1.91, 1.49, 36.29], [1.25, 2.76, 36.3], [1.13, 2.77, 33.01], [1.8, 1.5, 32.98], [3.85, 5.3, 49.41], [3.18, 6.57, 49.41], [3.1, 6.57, 46.09], [3.76, 5.3, 46.09], [3.81, 5.32, 42.79], [3.14, 6.59, 42.79], [3.14, 6.58, 39.56], [3.81, 5.31, 39.56], [3.98, 5.3, 36.3], [3.31, 6.57, 36.3], [3.2, 6.58, 33.0], [3.87, 5.31, 32.98], [1.78, 4.03, 49.41], [1.12, 5.3, 49.41], [1.04, 5.3, 46.09], [1.7, 4.03, 46.09], [1.74, 4.05, 42.79], [1.08, 5.32, 42.79], [1.08, 5.31, 39.56], [1.74, 4.04, 39.56], [1.91, 4.03, 36.3], [1.25, 5.3, 36.3], [1.14, 5.3, 33.03], [1.8, 4.04, 33.07], [3.85, 7.85, 49.41], [3.18, 9.12, 49.41], [3.1, 9.11, 46.09], [3.76, 7.84, 46.09], [3.81, 7.86, 42.79], [3.14, 9.13, 42.79], [3.14, 9.13, 39.56], [3.81, 7.85, 39.56], [3.98, 7.84, 36.3], [3.31, 9.11, 36.3], [3.2, 9.12, 33.02], [3.87, 7.85, 32.99], [1.78, 6.57, 49.41], [1.12, 7.84, 49.41], [1.04, 7.84, 46.09], [1.7, 6.57, 46.09], [1.74, 6.59, 42.79], [1.08, 7.86, 42.79], [1.08, 7.85, 39.56], [1.74, 6.58, 39.56], [1.92, 6.57, 36.3], [1.25, 7.84, 36.31], [1.14, 7.85, 33.03], [1.8, 6.58, 33.01], [3.85, 10.39, 49.41], [3.18, 11.66, 49.41], [3.1, 11.66, 46.09], [3.76, 10.38, 46.09], [3.81, 10.4, 42.79], [3.14, 11.67, 42.79], [3.14, 11.67, 39.56], [3.81, 10.4, 39.56], [3.98, 10.38, 36.3], [3.31, 11.65, 36.3], [3.2, 11.66, 32.99], [3.86, 10.39, 33.0], [1.78, 9.12, 49.41], [1.12, 10.39, 49.41], [1.04, 10.38, 46.09], [1.7, 9.11, 46.09], [1.74, 9.13, 42.79], [1.08, 10.4, 42.79], [1.08, 10.4, 39.56], [1.74, 9.12, 39.56], [1.92, 9.11, 36.3], [1.25, 10.38, 36.3], [1.13, 10.39, 33.03], [1.8, 9.12, 33.07], [1.78, 11.66, 49.41], [1.12, 12.93, 49.41], [1.04, 12.93, 46.09], [1.7, 11.66, 46.09], [1.74, 11.67, 42.79], [1.08, 12.94, 42.79], [1.08, 12.94, 39.56], [1.74, 11.67, 39.56], [1.91, 11.65, 36.3], [1.25, 12.92, 36.3], [1.14, 12.93, 32.99], [1.8, 11.66, 33.01]], "largest_force_eV_per_A": 0.2}, "run_times": ["structure search with the learned potential PET-MAD and D3 (240 atoms): 890 s on 16 vCPUs (AMD EPYC).", "r²SCAN+rVV10 potentials and edges of a bulk crystal in our DFT code, 2 runs (4 atoms): 3 to 6 s each on 16 vCPUs (AMD EPYC).", "HSE06 band edges of a bulk crystal in our DFT code, 2 runs (4 atoms): 4 to 7 s each on 16 vCPUs (AMD EPYC).", "r²SCAN+rVV10 relaxation of a slab in our DFT code, 5 runs (72 to 240 atoms): 56 to 1,402 s each on 16 vCPUs (AMD EPYC, Intel Xeon).", "r²SCAN+rVV10 single point of a slab in our DFT code, 5 runs (72 to 240 atoms): 61 to 418 s each on 16 vCPUs (AMD EPYC)."]}